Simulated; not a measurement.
{"property": "how strain changes a point defect's energies", "host": "monoclinic HfO2", "formula": "HfO2", "defect": "an interstitial Hf", "symbol": "Hf_i", "method": "Plane-wave PAW DFT, in a supercell of 144 sites with one k-point away from Γ, Gaussian smearing of 0.01 eV and no symmetry, at 0 K and without vibrations, dispersion or spin–orbit coupling. Each charge starts from its own lowest site, structure and spin, which a search of many sites, rebonded shapes and random moves had found in r²SCAN and HSE06, without strain. HSE06 relaxed the atoms to 0.005 eV/Å without strain, and to 0.01 at each strain of the series. DD-r²SCAN, r²SCAN and HSEsol each moved the atoms again, without strain. Each method has its own lattice and elastic constants, and its cutoff's middle is 510 eV in HSE06, 570 eV in DD-r²SCAN, 570 eV in r²SCAN and 570 eV in HSEsol. DD-r²SCAN is a dielectric-dependent global hybrid on r²SCAN, whose 22.0% of exact exchange is the inverse of r²SCAN's optical permittivity. Each relaxed cell was searched for lower electronic states, with an open shell's net spin held. A strained one starts from the unstrained structure and magnetic order, so another form may come lower under strain. Dipoles come from the stress less the perfect supercell's, averaged over the defect's own symmetry. Charged formation energies have Kumagai and Oba's correction, with r²SCAN's static permittivity and its slope in the strain. Their dipoles take the band edge's own slope, in place of the program's estimated offset.", "known_error": "Against measurements, and as a share of their mean size, HSE06 missed the volumes of 12 dopants in Si, Ge, GaAs and diamond by 20% on average, the pressure shifts of 16 levels in Si, Ge, GaAs and InP by 19%, and the traceless dipoles of 6 defects in Si and diamond by 26%, with every clear sign right. Most of those levels' shifts are largely the band's own. No other host was checked, and so no oxide or nitride.", "definitions": "Strain and stress are positive in tension. The conventional cell's a lies along x and its b in the plane of x and y, and tensors are listed as xx, yy, zz, yz, xz and xy. The elastic dipole is minus the formation energy's slope in the strain, with the atoms' chemical potentials fixed. The relaxation volume is that energy's slope in the pressure, where 1 Å³ is 6.24 meV/GPa. It's the crystal's change of volume at a fixed number of sites. An atom's listed neighbours are only its nearest, and may leave out bonds that are over about a tenth longer. A charged defect's values depend on where its electrons go, and have the Fermi level tied to the valence band's top unless they name the conduction band. Where a strain splits either edge, dipoles and slopes take its mean, while the series takes the highest valence state and the lowest conduction one. Under biaxial strain the crystal is a film on the named plane with a free face, and under uniaxial stress a bar along the named direction with free sides, both by linear elasticity. The values hold only for the printed form and its copies under the host's symmetry. Any form on an unlike site or along an unlike bond wasn't strained, though it can lie close in energy and have slopes of the other sign.", "notes": ["At the charge +4: The search had doubts of its own about this state, such as a rearranged host or a poor fit to a point charge.", "By the search it can also take the charge -1, 0 and +1, at which it wasn't strained.", "All the methods share a supercell and k-point that needn't have the host's symmetry. Where an unpaired electron has nearly equal orbitals to choose from, that can pick one or turn the dipole.", "DD-r²SCAN has no value for the charge +2, since its spin was shared out differently.", "At a biaxial strain of +2% in HSE06, the charge +2 may have changed its form, as its spin moved and its energy is 42 meV lower than the stresses account for.", "At a biaxial strain of +2% in HSE06, the search took the charge +2 to another electronic state, 0.02 eV lower."], "host_crystal": {"space_group": "P2_1/c", "a_b_c_Å": {"HSE06": [5.127, 5.174, 5.302], "DD-r²SCAN": [5.102, 5.164, 5.274], "r²SCAN": [5.113, 5.182, 5.295], "HSEsol": [5.083, 5.153, 5.247]}, "β_in_HSE06_degrees": 99.6, "volume_per_atom_Å3": {"HSE06": 11.56, "DD-r²SCAN": 11.42, "r²SCAN": 11.53, "HSEsol": 11.3}, "bulk_modulus_GPa": {"HSE06": 209, "DD-r²SCAN": 202, "r²SCAN": 195, "HSEsol": 197}, "elastic_constants_in_HSE06_GPa": {"C11": 358, "C12": 180, "C13": 107, "C15": 45, "C22": 421, "C23": 174, "C25": -9, "C33": 305, "C35": 2, "C44": 97, "C46": -11, "C55": 101, "C66": 141}, "band_gap_eV": {"HSE06": 5.72, "DD-r²SCAN": 6.59, "r²SCAN": 4.59, "HSEsol": 5.64}, "gap_under_pressure_meV_per_GPa": {"HSE06": 0.4, "DD-r²SCAN": 7.8, "r²SCAN": 5.4, "HSEsol": 11.3}, "dipole_to_add_per_unit_charge_for_the_conduction_band_in_HSE06_eV": [0.9, 1.7, -2.1, 0.0, -2.7, 0.0]}, "states": [{"charge": 4, "net_spin_μB": 0, "structure_in_HSE06": {"point_group_within_0.1_Å": "1", "in_words": "One Hf lies between the sites, with 7 O at 1.97 to 2.43 Å and 1 Hf at 2.67 Å. The host's other largest moves are Hf by 0.52 Å, O by 0.46 Å and Hf by 0.35 Å.", "nearest_atoms_Å": ["Hf 0.00 0.00 0.00", "O 0.70 -1.13 -1.47", "O 1.19 1.48 -0.51", "O -1.62 1.08 0.63", "O 0.64 0.59 1.96", "O 0.18 -1.78 1.07", "O -1.05 0.92 -1.81", "O -2.01 -1.35 0.20", "Hf -1.30 -0.47 2.29", "Hf 2.63 0.00 -1.35"]}, "Bader_charges_and_volumes_in_HSE06": "Hf +2.56 e and 9.2 Å³; the perfect host's Hf +2.77 e and 9.8 Å³; the perfect host's O -1.39 e and 12.5 Å³", "elastic_dipole_eV": {"HSE06": [17.7, 33.0, 33.6, 0.0, -2.3, 3.0], "DD-r²SCAN": [15.6, 34.1, 28.9, 0.3, -2.0, 3.2], "r²SCAN": [15.9, 32.9, 28.5, 0.3, -2.2, 3.3], "HSEsol": [13.5, 33.8, 24.9, 0.4, -1.6, 3.2]}, "relaxation_volume_Å3": {"HSE06": 21.2, "DD-r²SCAN": 19.1, "r²SCAN": 19.8, "HSEsol": 17.0}, "relaxation_volume_with_the_Fermi_level_at_the_conduction_band_Å3": {"HSE06": 21.4, "DD-r²SCAN": 24.1, "r²SCAN": 23.2, "HSEsol": 24.3}, "slopes_of_the_formation_energy": {"meV_per_%_of_biaxial_strain": {"(0 0 1)": {"HSE06": -207, "DD-r²SCAN": -227, "r²SCAN": -224, "HSEsol": -243}}, "meV_per_%_of_strain_under_uniaxial_stress": {"[1 0 0]": {"HSE06": -19, "DD-r²SCAN": -8, "r²SCAN": -16, "HSEsol": 10}}}}, {"charge": 3, "net_spin_μB": 1, "structure_in_HSE06": {"point_group_within_0.04_Å": "1", "in_words": "One Hf lies between the sites, with 5 O at 2.02 to 2.17 Å, 2 O at 2.33 to 2.39 Å, 1 Hf at 2.57 Å and 1 Hf at 2.92 Å. The host's other largest moves are Hf by 0.45 Å, O by 0.44 Å and Hf by 0.31 Å. The largest moments, in μB, are 0.37 on Hf and 0.31 on Hf.", "nearest_atoms_Å": ["Hf 0.00 0.00 0.00", "O 1.62 -1.17 -0.55", "O -0.74 1.15 1.51", "O -1.22 -1.53 0.53", "O -0.67 -0.63 -1.96", "O -0.21 1.82 -1.05", "O 1.02 -0.95 1.87", "O 1.99 1.31 -0.19", "Hf 1.24 0.42 -2.21", "Hf 0.59 2.74 0.82", "Hf -2.62 -0.03 1.37"]}, "Bader_charges_and_volumes_in_HSE06": "Hf +2.30 e and 9.8 Å³", "elastic_dipole_eV": {"HSE06": [16.4, 29.2, 28.6, 0.1, -3.4, 0.9], "DD-r²SCAN": [15.2, 30.5, 25.6, 0.5, -3.1, 1.0], "r²SCAN": [15.1, 29.3, 25.2, 0.6, -3.2, 1.1], "HSEsol": [13.0, 29.5, 22.6, 0.5, -3.1, 1.1]}, "relaxation_volume_Å3": {"HSE06": 18.7, "DD-r²SCAN": 17.6, "r²SCAN": 18.1, "HSEsol": 16.1}, "relaxation_volume_with_the_Fermi_level_at_the_conduction_band_Å3": {"HSE06": 18.9, "DD-r²SCAN": 21.4, "r²SCAN": 20.7, "HSEsol": 21.5}, "slopes_of_the_formation_energy": {"meV_per_%_of_biaxial_strain": {"(0 0 1)": {"HSE06": -204, "DD-r²SCAN": -222, "r²SCAN": -214, "HSEsol": -222}}, "meV_per_%_of_strain_under_uniaxial_stress": {"[1 0 0]": {"HSE06": -31, "DD-r²SCAN": -26, "r²SCAN": -30, "HSEsol": -12}}}}, {"charge": 2, "net_spin_μB": 0, "structure_in_HSE06": {"point_group_within_0.1_Å": "1", "in_words": "One Hf lies between the sites, with 5 O at 2.11 to 2.16 Å, 2 O at 2.37 to 2.45 Å, 1 Hf at 2.55 Å and 3 Hf at 2.79 to 2.98 Å. The host's other largest moves are O by 0.47 Å and Hf by 0.39 Å.", "nearest_atoms_Å": ["Hf 0.00 0.00 0.00", "O 0.59 0.66 1.96", "O -1.71 1.21 0.52", "O 0.66 -1.23 -1.59", "O 1.16 1.68 -0.55", "O 0.10 -1.81 1.09", "O -1.08 0.96 -1.88", "O -2.08 -1.29 0.19", "Hf -1.33 -0.37 2.14", "Hf 2.42 0.07 -1.39", "Hf -0.68 -2.67 -0.82", "Hf -0.68 2.79 -0.77"]}, "Bader_charges_and_volumes_in_HSE06": "Hf +2.00 e and 10.6 Å³", "elastic_dipole_eV": {"HSE06": [12.0, 25.1, 24.1, 0.8, -3.5, 1.1], "r²SCAN": [10.8, 25.7, 21.9, 1.5, -3.4, 1.7], "HSEsol": [9.7, 25.2, 20.6, 1.3, -3.6, 1.4]}, "relaxation_volume_Å3": {"HSE06": 15.4, "r²SCAN": 15.0, "HSEsol": 14.0}, "relaxation_volume_with_the_Fermi_level_at_the_conduction_band_Å3": {"HSE06": 15.5, "r²SCAN": 16.8, "HSEsol": 17.6}, "slopes_of_the_formation_energy": {"meV_per_%_of_biaxial_strain": {"(0 0 1)": {"HSE06": -161, "r²SCAN": -168, "HSEsol": -165}}, "meV_per_%_of_strain_under_uniaxial_stress": {"[1 0 0]": {"HSE06": -10, "r²SCAN": -5, "HSEsol": 0}}}}], "levels": [{"transition": "(+4/+3)", "above_the_valence_band_eV": {"HSE06": 3.26, "DD-r²SCAN": 3.67, "r²SCAN": 2.48, "HSEsol": 3.21}, "growth_of_its_distance_from_the_valence_band_meV_per_GPa": {"HSE06": -15, "DD-r²SCAN": -9, "r²SCAN": -10, "HSEsol": -6}, "growth_of_its_distance_from_the_conduction_band_meV_per_GPa": {"HSE06": 16, "DD-r²SCAN": 17, "r²SCAN": 16, "HSEsol": 17}}, {"transition": "(+3/+2)", "above_the_valence_band_eV": {"HSE06": 3.96, "r²SCAN": 3.13, "HSEsol": 3.85}, "growth_of_its_distance_from_the_valence_band_meV_per_GPa": {"HSE06": -21, "r²SCAN": -19, "HSEsol": -13}, "growth_of_its_distance_from_the_conduction_band_meV_per_GPa": {"HSE06": 21, "r²SCAN": 25, "HSEsol": 24}}], "agreement_of_the_methods": "Each of the defect's volumes and slopes has 3 to 4 methods. Of the 16 that aren't close to zero, they differ on the sign of 2 (the uniaxial slope for the charge +4 on [1 0 0] and the uniaxial slope for the charge +2 on [1 0 0]), and their range is a median 14% of the largest size. They agree on the order of the charges' volumes.", "series_in_HSE06": {"hydrostatic_pressure": {"volume_change_%": [-1.5, 0.0, 1.5], "pressure_GPa": [3.05, 0.0, -3.16], "band_gap_eV": [5.732, 5.718, 5.723], "charge_+4": {"change_in_formation_energy_meV": [380, 0, -460], "the_same_at_the_conduction_band_meV": [435, 0, -441], "mean_distance_from_Hf_to_its_5_nearest_O_Å": [2.035, 2.045, 2.055]}, "charge_+3": {"change_in_formation_energy_meV": [342, 0, -396], "the_same_at_the_conduction_band_meV": [383, 0, -382], "mean_distance_from_Hf_to_its_5_nearest_O_Å": [2.075, 2.084, 2.092]}, "charge_+2": {"change_in_formation_energy_meV": [287, 0, -320], "the_same_at_the_conduction_band_meV": [314, 0, -310], "mean_distance_from_Hf_to_its_5_nearest_O_Å": [2.122, 2.132, 2.141]}, "(+4/+3)_above_the_valence_band_eV": [3.225, 3.263, 3.327], "(+3/+2)_above_the_valence_band_eV": [3.902, 3.958, 4.034]}, "biaxial_strain_on_(0 0 1)": {"strain_%": [-2.0, -1.0, 0.0, 1.0, 2.0], "stress_GPa": [-8.91, -4.41, 0.0, 4.24, 8.28], "volume_change_per_unit_strain": 1.08, "band_gap_eV": [5.882, 5.782, 5.718, 5.67, 5.63], "rise_of_the_valence_top_beyond_its_mean_slope_meV": [-37, -8, 0, -7, -28], "charge_+4": {"change_in_formation_energy_meV": [248, 169, 0, -234, -528], "the_same_at_the_conduction_band_meV": [903, 424, 0, -427, -881], "mean_distance_from_Hf_to_its_5_nearest_O_Å": [2.043, 2.043, 2.045, 2.047, 2.054]}, "charge_+3": {"change_in_formation_energy_meV": [301, 181, 0, -225, -491], "the_same_at_the_conduction_band_meV": [792, 373, 0, -370, -756], "mean_distance_from_Hf_to_its_5_nearest_O_Å": [2.079, 2.081, 2.084, 2.089, 2.095]}, "charge_+2": {"change_in_formation_energy_meV": [258, 146, 0, -177, -448], "the_same_at_the_conduction_band_meV": [585, 274, 0, -273, -624], "mean_distance_from_Hf_to_its_5_nearest_O_Å": [2.126, 2.128, 2.132, 2.137, 2.141]}, "(+4/+3)_above_the_valence_band_eV": [3.315, 3.275, 3.263, 3.271, 3.299], "(+3/+2)_above_the_valence_band_eV": [3.915, 3.923, 3.958, 4.006, 4.001]}, "uniaxial_stress_along_[1 0 0]": {"strain_%": [-1.0, 0.0, 1.0], "stress_GPa": [-2.48, 0.0, 2.59], "volume_change_per_unit_strain": 0.49, "band_gap_eV": [5.737, 5.718, 5.7], "charge_+4": {"change_in_formation_energy_meV": [15, 0, -29], "the_same_at_the_conduction_band_meV": [90, 0, -102], "mean_distance_from_Hf_to_its_5_nearest_O_Å": [2.043, 2.045, 2.046]}, "charge_+3": {"change_in_formation_energy_meV": [28, 0, -40], "the_same_at_the_conduction_band_meV": [84, 0, -94], "mean_distance_from_Hf_to_its_5_nearest_O_Å": [2.082, 2.084, 2.086]}, "charge_+2": {"change_in_formation_energy_meV": [6, 0, -19], "the_same_at_the_conduction_band_meV": [43, 0, -55], "mean_distance_from_Hf_to_its_5_nearest_O_Å": [2.128, 2.132, 2.134]}, "(+4/+3)_above_the_valence_band_eV": [3.276, 3.263, 3.252], "(+3/+2)_above_the_valence_band_eV": [3.936, 3.958, 3.979]}}, "run_times": ["HSE06 relaxation and search for lower states of the perfect supercell, in the DFT code (144 atoms): 42 s on one H200.", "HSE06 relaxation and search for lower states, in the DFT code, 4 runs (145 atoms): 38 to 109 s each on one H200.", "HSE06 relaxations and searches for lower states under strain of the perfect supercell, in the DFT code, 2 runs (144 atoms): 76 to 92 s each on one H200.", "HSE06 relaxations and searches for lower states under strain of the perfect supercell, in the DFT code (144 atoms): 138 s on one H100.", "HSE06 relaxations and searches for lower states under strain, in the DFT code, 3 runs (145 atoms): 230 to 616 s each on one H200.", "DD-r²SCAN relaxation and search for lower states of the perfect supercell, in the DFT code (144 atoms): 56 s on one H200.", "DD-r²SCAN relaxation and search for lower states, in the DFT code, 2 runs (145 atoms): 53 to 56 s each on one H200.", "DD-r²SCAN relaxation and search for lower states, in the DFT code (145 atoms): 247 s on one H100.", "r²SCAN relaxation and search for lower states of the perfect supercell, in the DFT code (144 atoms): 178 s on 16 vCPUs (AMD EPYC).", "r²SCAN relaxation and search for lower states, in the DFT code, 3 runs (145 atoms): 276 to 1,159 s each on 16 vCPUs (Intel Xeon).", "HSEsol relaxation and search for lower states of the perfect supercell, in the DFT code (144 atoms): 58 s on one H100.", "HSEsol relaxation and search for lower states, in the DFT code, 3 runs (145 atoms): 52 to 82 s each on one H200."]}